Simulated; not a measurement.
{"material": "amorphous Si₇₄Sc₂₆ oxide", "family": "silicate, aluminate and oxynitride glasses", "design": {"Al": 0, "Mg": 0, "Sr": 0, "La": 0, "Y": 0, "Sc": 26, "Ta": 0, "Ti": 0, "nitrogen": 0}, "nominal_atomic_percent": {"Si": 25.78, "Sc": 9.06, "O": 65.16}, "method": "One small cell of this glass, which a learned potential quenched from the melt. r²SCAN in the DFT code relaxed the atoms without spin, in a cell whose volume the potential had set, and HSE06 was run on the result. A gap lies between a cell's highest filled and lowest empty levels at Γ, so tail and defect states count. The formation energy is from the elements' crystals and O₂ and N₂ molecules, with no correction. The quench is many orders of magnitude faster than any real melt's, and the glass has no hydrogen or pores, so a deposited film may be denser or lighter. This composition may crystallise or unmix when it is really melted.", "check_against_measurements": "None of these values has been checked against measurements.", "atoms_in_the_cell": {"O": 51, "Sc": 6, "Si": 21}, "shows_crystalline_order": false, "formation_energy_ev_per_atom": -3.064, "r2scan_gap_ev": 4.479, "hse06_gap_ev": 5.879, "relaxation": {"converged": true, "steps": 10, "energy_change_ev": -0.139, "largest_force_left_ev_per_angstrom": 0.024}, "structure_from_the_learned_potential": {"cubic_cell_side_angstrom": 10.434, "positions_angstrom": {"O": [[2.664, 7.026, 2.893], [1.323, 9.22, 3.812], [9.684, 8.331, 7.152], [4.015, 4.076, 6.916], [5.443, 10.333, 4.87], [5.927, 4.39, 8.895], [7.209, 4.519, 6.674], [0.334, 10.367, 8.391], [4.878, 0.42, 2.036], [7.826, 6.32, 8.651], [3.449, 4.385, 9.533], [6.625, 9.045, 6.858], [9.203, 2.765, 0.922], [3.743, 4.906, 1.713], [3.756, 8.846, 8.183], [9.461, 8.25, 9.714], [8.278, 3.08, 4.511], [3.539, 2.445, 0.903], [1.419, 4.115, 0.77], [6.794, 8.095, 4.44], [9.305, 5.32, 5.479], [9.961, 0.086, 2.234], [0.842, 3.921, 4.672], [3.636, 0.034, 10.208], [7.925, 6.962, 2.354], [5.445, 0.439, 8.316], [7.307, 1.233, 2.854], [0.16, 7.728, 2.053], [6.576, 1.374, 0.34], [8.125, 10.151, 8.61], [7.329, 1.194, 6.59], [7.194, 9.452, 1.456], [4.455, 6.37, 8.014], [2.228, 0.389, 1.923], [2.789, 0.838, 7.887], [4.52, 7.929, 5.811], [0.763, 1.517, 3.811], [5.508, 3.176, 4.893], [5.233, 6.695, 2.839], [2.975, 2.593, 5.017], [9.313, 5.856, 0.388], [10.432, 5.9, 8.519], [8.408, 3.793, 8.978], [9.639, 4.92, 2.825], [3.722, 5.076, 4.392], [0.637, 6.638, 4.407], [2.202, 7.16, 6.833], [0.855, 1.721, 6.377], [7.275, 4.56, 1.505], [7.033, 5.468, 4.257], [0.879, 2.453, 8.886]], "Sc": [[0.33, 6.784, 6.687], [9.148, 2.107, 2.758], [6.576, 1.563, 4.809], [9.043, 8.827, 1.451], [10.388, 3.754, 9.949], [7.32, 3.11, 0.156]], "Si": [[6.476, 0.439, 1.648], [9.514, 9.353, 8.369], [4.408, 4.791, 8.32], [3.587, 0.853, 1.155], [3.831, 5.892, 2.98], [1.208, 1.241, 7.915], [3.706, 7.572, 7.187], [4.09, 3.763, 5.306], [1.39, 2.43, 5.049], [10.369, 5.157, 4.24], [6.686, 6.825, 3.483], [1.241, 7.679, 3.22], [3.927, 10.375, 8.625], [2.997, 3.96, 0.619], [8.512, 5.521, 1.777], [7.382, 4.793, 8.231], [7.855, 4.483, 5.212], [6.869, 0.047, 7.6], [1.012, 0.125, 2.924], [5.794, 8.897, 5.462], [9.274, 6.618, 9.365]]}}, "structure_relaxed_by_dft": {"cubic_cell_side_angstrom": 10.434, "positions_angstrom": {"O": [[2.704, 6.999, 2.838], [1.393, 9.18, 3.814], [9.658, 8.326, 7.132], [4.009, 4.117, 6.908], [5.372, 10.34, 4.905], [5.923, 4.428, 8.868], [7.298, 4.483, 6.696], [0.314, 10.376, 8.35], [4.906, 0.378, 2.037], [7.829, 6.332, 8.635], [3.448, 4.354, 9.528], [6.574, 9.042, 6.855], [9.185, 2.751, 0.989], [3.779, 4.855, 1.704], [3.688, 8.894, 8.117], [9.452, 8.278, 9.695], [8.302, 3.081, 4.492], [3.564, 2.411, 0.89], [1.439, 4.082, 0.778], [6.745, 8.141, 4.419], [9.366, 5.302, 5.477], [9.999, 0.039, 2.238], [0.843, 3.876, 4.566], [3.638, 0.002, 10.207], [7.932, 7.002, 2.386], [5.42, 0.455, 8.305], [7.32, 1.204, 2.875], [0.211, 7.739, 2.048], [6.559, 1.409, 0.356], [8.105, 10.165, 8.563], [7.286, 1.194, 6.562], [7.269, 9.491, 1.413], [4.402, 6.407, 8.047], [2.256, 0.378, 1.934], [2.771, 0.906, 7.92], [4.487, 7.894, 5.799], [0.783, 1.446, 3.84], [5.504, 3.201, 4.898], [5.258, 6.648, 2.832], [2.982, 2.587, 5.033], [9.289, 5.919, 0.398], [10.431, 5.918, 8.531], [8.399, 3.817, 9.057], [9.642, 4.971, 2.807], [3.702, 5.072, 4.382], [0.699, 6.606, 4.395], [2.168, 7.15, 6.831], [0.833, 1.787, 6.398], [7.269, 4.606, 1.54], [7.073, 5.497, 4.307], [0.812, 2.449, 8.918]], "Sc": [[0.317, 6.788, 6.703], [9.139, 2.043, 2.795], [6.496, 1.535, 4.81], [9.07, 8.792, 1.42], [10.382, 3.744, 10.008], [7.311, 3.141, 0.21]], "Si": [[6.495, 0.444, 1.636], [9.487, 9.368, 8.337], [4.397, 4.82, 8.32], [3.616, 0.819, 1.154], [3.854, 5.855, 2.96], [1.189, 1.27, 7.925], [3.671, 7.584, 7.18], [4.089, 3.773, 5.309], [1.398, 2.412, 5.035], [10.395, 5.155, 4.214], [6.689, 6.839, 3.508], [1.29, 7.652, 3.21], [3.906, 10.402, 8.618], [3.015, 3.921, 0.614], [8.499, 5.565, 1.785], [7.397, 4.796, 8.254], [7.905, 4.467, 5.217], [6.828, 0.048, 7.572], [1.051, 0.078, 2.932], [5.735, 8.898, 5.47], [9.262, 6.641, 9.356]]}}, "run_times": ["a learned potential's quench at 7 K/ps in LAMMPS, 4 melts to a run, 4 runs (399 atoms): 3,112 to 3,226 s each on 4 vCPUs (AMD EPYC).", "a learned potential's quench of 6 small cells in LAMMPS (83 atoms): 220 s on 4 vCPUs (AMD EPYC).", "r²SCAN relaxation, 6 runs (78 to 83 atoms): 28 to 65 s each on 16 vCPUs (AMD EPYC, Intel Xeon).", "r²SCAN single point, 6 runs (78 to 83 atoms): 6 to 11 s each on 16 vCPUs (AMD EPYC).", "HSE06 single point, 6 runs (78 to 83 atoms): 12 to 20 s each on 16 vCPUs (AMD EPYC)."]}